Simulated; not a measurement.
{"material": "Cmcm BaPdS₂(110) on C2/m Ga₂O₃(100)", "family": "junctions of semiconductors and insulators", "design": {"substrate": "Ga2O3", "film": "BaPdS2", "fit": 1}, "method": "One abrupt interface between two stoichiometric slabs in vacuum, at 0 K, with the film strained to the substrate. Indices are on the axes of each space group's standard setting. Each crystal was relaxed beforehand in r²SCAN+rVV10 in VASP. The learned potential PET-MAD ranked its faces and endings, and with D3 chose the arrangement, and but for magnetic metals and some other magnets set the film's thinning and inner displacements and each slab's far face, which DFT holds as they are. r²SCAN+rVV10 in our DFT code (PAW, 480 eV, dipole correction) relaxed up to 6 Å on each side of the interface, and the same atoms of each slab alone, for up to three pairs of endings. The values are those of the pair with the highest work of separation less the cost of its two cuts, which is the potential's less what the bare slabs gain in DFT. Band edges are those of the unstrained bulk crystals in HSE06, plus any spin–orbit shift from r²SCAN in VASP, lined up by the atoms' potentials in each slab's middle, and followed to the interface along any field there.", "check_against_measurements": {"summary": "The valence offsets were compared with published measurements on 103 pairs, whatever face was measured, and the conduction offsets on 40, many of them derived from measured gaps. They were 0.91 and 0.93 eV off (root mean square). Half of the valence offsets were within 0.38 eV, but 19 missed by over 1 eV, and the worst by 3.9 eV. Sorted afterwards, those with a face that is said to be made neutral by a partly filled plane, or with a warning of a field, did no better than predicting no change, and those with a gap of over 6 eV were about 1.2 eV off. The work and the dipole are unchecked. About a fifth of the library was added after this comparison: most of its magnets, ordered alloys and semimetals, every crystal of over 24 atoms, and those with Pr, Nd or a noble gas.", "properties": {"valence offset": {"bar": "missed, with a mean error in a change of 0.92 eV, against a bar of 0.35 and 1.76 for predicting no change", "least_change_taken_as_resolved": "0.95 eV"}, "conduction offset": {"bar": "missed, with a mean error in a change of 0.70 eV, against a bar of 0.35 and 1.42 for predicting no change", "least_change_taken_as_resolved": "0.95 eV"}}}, "known_limit": "Our DFT code often warns that a k-mesh, which is shifted off Γ, lacks the crystal's symmetry. For 107 bulk crystals with that warning, the HSE06 gaps were within 0.1 eV of VASP's. Its effect on the slabs is untested.", "warnings": ["Nothing tests how far the two crystals would react in time, or whether this interface could be grown. Other faces, endings or oxygen contents can give very different values."], "caution": "Some of these results are doubtful; see the notes after them.", "substrate": {"formula": "Ga2O3", "space_group": "C2/m", "lattice_lengths_A": [12.235, 3.04, 5.807], "face": "(100)", "cells_in_the_ending": 1, "outer_planes_before_relaxing": "GaO₂, Ga at 1.0 Å, O₂ at 2.1 Å", "on_the_relaxed_bare_face": "each element's outermost atom lies at a depth of 0.0 Å for O and 0.3 Å for Ga", "hse06_gap_eV": 4.17, "r2scan_rvv10_gap_without_spin_orbit_coupling_eV": 2.97, "spin_orbit_coupling_included": true, "bare_ionisation_energy_eV": 8.14, "bare_electron_affinity_eV": 3.97}, "film": {"formula": "BaPdS2", "space_group": "Cmcm", "lattice_lengths_A": [6.777, 10.667, 5.605], "face": "(110)", "cells_in_the_ending": 1, "outer_planes_before_relaxing": "BaS, S at 1.2 Å, Pd₂ at 2.0 Å, S at 2.8 Å", "on_the_relaxed_bare_face": "each element's outermost atom lies at a depth of 0.0 Å for S, 0.2 Å for Ba and 1.8 Å for Pd", "note": "The lattice lengths are the unstrained crystal's, and the bare levels the strained film's.", "hse06_gap_eV": 1.2, "r2scan_rvv10_gap_without_spin_orbit_coupling_eV": 0.33, "spin_orbit_coupling_included": true, "bare_ionisation_energy_eV": 4.19, "bare_electron_affinity_eV": 2.99}, "fit": "1 cell of BaPdS₂(110) on 2 of Ga₂O₃(100), with [001] along [001], in 35.3 Å² and 112 atoms; the film is strained by +3.6% and −3.8% in the plane and +0.5% along its normal", "values": {"valence_offset_eV": 3.36, "conduction_offset_eV": 0.39, "work_of_separation_J_per_m2": 0.55, "shortest_distance_across_A": 2.96, "interface_dipole_eV": -0.59, "alignment": "staggered (type II), with the lower conduction edge in Ga₂O₃ and the higher valence edge in BaPdS₂"}, "standard_errors": {"valence_offset_eV": 0.2, "conduction_offset_eV": 0.2, "interface_dipole_eV": 0.2}, "definitions": {"valence_offset_eV": "The film's valence edge less the substrate's.", "conduction_offset_eV": "The film's conduction edge less the substrate's.", "work_of_separation_J_per_m2": "The energy to part the interface into two relaxed slabs, with the film still strained.", "shortest_distance_across_A": "The shortest distance between an atom of the substrate and one of the film.", "interface_dipole_eV": "How far joining raises the film's levels against the substrate's, from where a common vacuum level puts them.", "standard_errors": "Rough allowances for tied endings, a field in a slab, charge in r²SCAN's bands or a semimetal's gap on the k-mesh. They aren't statistical, and leave out the method's own error."}, "search": ["the learned potential PET-MAD, with D3's dispersion, relaxed 32 placings, and has a work of separation of 0.64 J/m² for this one", "Ga₂O₃ ends, before relaxing and in one cell of its face, in GaO₂, Ga at 1.0 Å, O₂ at 2.1 Å", "BaPdS₂ ends, before relaxing and in one cell of its face, in BaS, S at 1.2 Å, Pd₂ at 2.0 Å, S at 2.8 Å"], "other_endings": [], "bonding": "shortest distance across 2.96 Å (Ba–O, the film's atom first); contacts within 1.17 times their covalent radii and 0.7 Å of both atoms' shortest: Ba–O 5.7 per nm² at 2.96–2.98 Å, Ba–Ga 2.8 per nm² at 3.49 Å", "structure": {"cell_A": [[0.0, 5.807, 0.0], [-6.079, 0.0, 0.0], [0.0, 0.0, 60.48]], "symbols": "O O Ga Ga O O Ga Ga O O O O Ga Ga O O Ga Ga O O O O Ga Ga O O Ga Ga O O O O Ga Ga O O Ga Ga O O O O Ga Ga O O Ga Ga O O O O Ga Ga O O Ga Ga O O O O Ga Ga O O Ga Ga O O O O Ga Ga O O Ga Ga O O Ba S S Pd Pd S S Ba Ba S S Pd Pd S S Ba Ba S S Pd Pd S S Ba Ba S S Pd Pd S S Ba", "substrate_atoms": 80, "positions_from_the_learned_potential_A": [[-1.52, 1.22, 7.58], [-1.52, 4.52, 7.59], [-3.04, 5.78, 7.85], [-1.52, 2.87, 8.45], [-3.04, 2.85, 9.52], [-3.04, 5.8, 9.74], [-1.52, 5.77, 10.76], [-0.0, 2.96, 11.46], [-1.52, 4.15, 11.6], [-1.52, 1.57, 11.67], [-3.04, 2.75, 13.49], [-0.0, 0.14, 13.58], [-1.52, 1.35, 13.66], [-3.04, 4.34, 14.46], [-1.52, 4.3, 15.5], [-1.52, 1.48, 15.59], [-3.04, 1.44, 16.62], [-1.52, 4.43, 17.43], [-3.04, 5.64, 17.51], [-3.04, 3.03, 17.6], [-1.52, 4.21, 19.43], [-1.52, 1.6, 19.52], [-3.04, 2.81, 19.6], [-1.52, 5.8, 20.4], [-3.04, 5.76, 21.44], [-3.04, 2.94, 21.53], [-1.52, 2.9, 22.57], [-0.0, 0.08, 23.37], [-1.52, 1.29, 23.45], [-1.52, 4.49, 23.54], [-3.04, 5.66, 25.39], [-6.08, 3.09, 25.46], [-1.53, 4.28, 25.52], [-3.04, 1.46, 26.31], [-1.5, 1.43, 27.32], [-1.53, 4.38, 27.5], [-3.04, 4.37, 28.57], [-1.53, 1.46, 29.2], [-3.04, 2.71, 29.43], [-3.04, 0.21, 29.45], [-4.56, 1.22, 7.58], [-4.56, 4.52, 7.59], [-0.0, 5.78, 7.85], [-4.56, 2.87, 8.45], [-0.0, 2.85, 9.52], [-0.0, 5.8, 9.74], [-4.56, 5.77, 10.76], [-3.04, 2.96, 11.46], [-4.56, 4.15, 11.6], [-4.56, 1.57, 11.67], [-6.08, 2.75, 13.49], [-3.04, 0.14, 13.58], [-4.56, 1.35, 13.66], [-6.08, 4.34, 14.46], [-4.56, 4.3, 15.5], [-4.56, 1.48, 15.59], [-6.08, 1.44, 16.62], [-4.56, 4.43, 17.43], [-6.08, 5.64, 17.51], [-6.08, 3.03, 17.6], [-4.56, 4.21, 19.43], [-4.56, 1.6, 19.52], [-6.08, 2.81, 19.6], [-4.56, 5.8, 20.4], [-6.08, 5.76, 21.44], [-6.08, 2.94, 21.53], [-4.56, 2.9, 22.57], [-3.04, 0.08, 23.37], [-4.56, 1.29, 23.45], [-4.56, 4.49, 23.54], [-6.08, 5.66, 25.38], [-3.04, 3.07, 25.47], [-4.55, 4.28, 25.53], [-6.07, 1.46, 26.27], [-4.57, 1.43, 27.34], [-4.55, 4.38, 27.51], [-0.01, 4.37, 28.49], [-4.54, 1.46, 29.23], [-6.08, 2.75, 29.52], [-6.08, 0.17, 29.54], [-1.63, 1.45, 52.72], [-4.62, 1.46, 52.9], [-2.8, 4.36, 51.94], [-4.49, 5.8, 51.06], [-4.49, 2.92, 51.05], [-0.06, 1.46, 50.14], [-4.44, 4.36, 49.15], [-1.42, 4.36, 49.02], [-4.86, 1.45, 47.27], [-1.82, 1.46, 47.14], [-0.14, 4.34, 46.1], [-1.83, 0.0, 45.27], [-1.83, 2.91, 45.27], [-3.52, 1.47, 44.43], [-1.84, 4.36, 43.4], [-4.88, 4.36, 43.26], [-2.28, 1.45, 41.52], [-5.32, 1.46, 41.39], [-3.64, 4.34, 40.35], [-5.33, 0.0, 39.52], [-5.33, 2.91, 39.52], [-0.94, 1.47, 38.68], [-5.34, 4.36, 37.65], [-2.3, 4.36, 37.51], [-5.8, 1.45, 35.7], [-2.78, 1.45, 35.74], [-1.01, 4.36, 34.66], [-2.69, 0.01, 33.8], [-2.68, 2.89, 33.79], [-4.34, 1.45, 32.81], [-2.58, 4.35, 32.02], [-5.58, 4.36, 31.95]], "relaxed_positions_A": [[-1.52, 1.22, 7.58], [-1.52, 4.52, 7.59], [-3.04, 5.78, 7.85], [-1.52, 2.87, 8.45], [-3.04, 2.85, 9.52], [-3.04, 5.8, 9.74], [-1.52, 5.77, 10.76], [-0.0, 2.96, 11.46], [-1.52, 4.15, 11.6], [-1.52, 1.57, 11.67], [-3.04, 2.75, 13.49], [0.0, 0.14, 13.58], [-1.52, 1.35, 13.66], [-3.04, 4.34, 14.46], [-1.52, 4.3, 15.5], [-1.52, 1.48, 15.59], [-3.04, 1.44, 16.62], [-1.52, 4.43, 17.43], [-3.04, 5.64, 17.51], [-3.04, 3.03, 17.6], [-1.52, 4.21, 19.43], [-1.52, 1.6, 19.52], [-3.04, 2.81, 19.6], [-1.52, 5.8, 20.4], [-3.04, 5.76, 21.44], [-3.04, 2.94, 21.53], [-1.52, 2.9, 22.57], [0.0, 0.08, 23.37], [-1.52, 1.29, 23.45], [-1.52, 4.49, 23.54], [-3.04, 5.67, 25.38], [-6.07, 3.08, 25.44], [-1.52, 4.27, 25.55], [-3.05, 1.46, 26.35], [-1.49, 1.43, 27.31], [-1.52, 4.38, 27.49], [-3.03, 4.37, 28.57], [-1.51, 1.46, 29.2], [-3.02, 2.7, 29.36], [-3.02, 0.22, 29.39], [-4.56, 1.22, 7.58], [-4.56, 4.52, 7.59], [-0.0, 5.78, 7.85], [-4.56, 2.87, 8.45], [-0.0, 2.85, 9.52], [-0.0, 5.8, 9.74], [-4.56, 5.77, 10.76], [-3.04, 2.96, 11.46], [-4.56, 4.15, 11.6], [-4.56, 1.57, 11.67], [-6.08, 2.75, 13.49], [-3.04, 0.14, 13.58], [-4.56, 1.35, 13.66], [-6.08, 4.34, 14.46], [-4.56, 4.3, 15.5], [-4.56, 1.48, 15.59], [-6.08, 1.44, 16.62], [-4.56, 4.43, 17.43], [-6.08, 5.64, 17.51], [-6.08, 3.03, 17.6], [-4.56, 4.21, 19.43], [-4.56, 1.6, 19.52], [-6.08, 2.81, 19.6], [-4.56, 5.8, 20.4], [-6.08, 5.76, 21.44], [-6.08, 2.94, 21.53], [-4.56, 2.9, 22.57], [-3.04, 0.08, 23.37], [-4.56, 1.29, 23.45], [-4.56, 4.49, 23.54], [-6.07, 5.66, 25.36], [-3.04, 3.07, 25.46], [-4.55, 4.28, 25.55], [-6.06, 1.46, 26.29], [-4.58, 1.43, 27.36], [-4.55, 4.38, 27.5], [0.0, 4.37, 28.5], [-4.53, 1.46, 29.31], [-6.07, 2.75, 29.5], [-6.07, 0.16, 29.52], [-1.69, 1.45, 52.61], [-4.68, 1.46, 52.79], [-2.86, 4.37, 51.83], [-4.55, 5.81, 50.94], [-4.55, 2.92, 50.94], [-0.12, 1.46, 50.03], [-4.5, 4.36, 49.04], [-1.48, 4.36, 48.9], [-4.92, 1.45, 47.16], [-1.89, 1.46, 47.03], [-0.2, 4.34, 45.99], [-1.89, 0.01, 45.16], [-1.89, 2.91, 45.16], [-3.58, 1.48, 44.32], [-1.9, 4.36, 43.28], [-4.94, 4.37, 43.15], [-2.34, 1.45, 41.41], [-5.38, 1.46, 41.28], [-3.7, 4.34, 40.24], [-5.39, 0.01, 39.41], [-5.39, 2.91, 39.41], [-1.0, 1.48, 38.57], [-5.4, 4.36, 37.53], [-2.36, 4.37, 37.4], [-5.84, 1.46, 35.63], [-2.82, 1.45, 35.52], [-1.12, 4.36, 34.55], [-2.72, 0.02, 33.59], [-2.72, 2.88, 33.59], [-4.35, 1.45, 32.55], [-2.6, 4.35, 31.82], [-5.62, 4.36, 31.96]], "largest_force_eV_per_A": 0.05}, "notes_on_the_results": {"warnings": ["In r²SCAN's narrower gaps the two crystals' bands overlap, so charge that passes between them may make the offsets too small."]}, "run_times": ["structure search with the learned potential PET-MAD and D3 (112 atoms): 364 s on 16 vCPUs (Intel Xeon).", "r²SCAN+rVV10 potentials and edges of a bulk crystal in our DFT code, 2 runs (8 to 10 atoms): 6 to 9 s each on 16 vCPUs (AMD EPYC, Intel Xeon).", "HSE06 band edges of a bulk crystal in our DFT code, 2 runs (8 to 10 atoms): 10 to 12 s each on 16 vCPUs (AMD EPYC).", "r²SCAN+rVV10 relaxation of a slab in our DFT code, 3 runs (32 to 112 atoms): 65 to 565 s each on 16 vCPUs (AMD EPYC).", "r²SCAN+rVV10 single point of a slab in our DFT code, 3 runs (32 to 112 atoms): 22 to 139 s each on 16 vCPUs (AMD EPYC)."]}